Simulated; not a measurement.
{"material": "R-3m NaHF₂(01-12) on F-43m AlP(110)", "family": "junctions of semiconductors and insulators", "design": {"substrate": "AlP", "film": "NaHF2", "fit": 1}, "method": "One abrupt interface between two stoichiometric slabs in vacuum, at 0 K, with the film strained to the substrate. Indices are on the axes of each space group's standard setting. Each crystal was relaxed beforehand in r²SCAN+rVV10 in VASP. The learned potential PET-MAD ranked its faces and endings, and with D3 chose the arrangement, and but for magnetic metals and some other magnets set the film's thinning and inner displacements and each slab's far face, which DFT holds as they are. r²SCAN+rVV10 in our DFT code (PAW, 480 eV, dipole correction) relaxed up to 6 Å on each side of the interface, and the same atoms of each slab alone, for up to three pairs of endings. The values are those of the pair with the highest work of separation less the cost of its two cuts, which is the potential's less what the bare slabs gain in DFT. Band edges are those of the unstrained bulk crystals in HSE06, plus any spin–orbit shift from r²SCAN in VASP, lined up by the atoms' potentials in each slab's middle, and followed to the interface along any field there.", "check_against_measurements": {"summary": "The valence offsets were compared with published measurements on 103 pairs, whatever face was measured, and the conduction offsets on 40, many of them derived from measured gaps. They were 0.91 and 0.93 eV off (root mean square). Half of the valence offsets were within 0.38 eV, but 19 missed by over 1 eV, and the worst by 3.9 eV. Sorted afterwards, those with a face that is said to be made neutral by a partly filled plane, or with a warning of a field, did no better than predicting no change, and those with a gap of over 6 eV were about 1.2 eV off. The work and the dipole are unchecked. About a fifth of the library was added after this comparison: most of its magnets, ordered alloys and semimetals, every crystal of over 24 atoms, and those with Pr, Nd or a noble gas.", "properties": {"valence offset": {"bar": "missed, with a mean error in a change of 0.92 eV, against a bar of 0.35 and 1.76 for predicting no change", "least_change_taken_as_resolved": "0.95 eV"}, "conduction offset": {"bar": "missed, with a mean error in a change of 0.70 eV, against a bar of 0.35 and 1.42 for predicting no change", "least_change_taken_as_resolved": "0.95 eV"}}}, "known_limit": "Our DFT code often warns that a k-mesh, which is shifted off Γ, lacks the crystal's symmetry. For 107 bulk crystals with that warning, the HSE06 gaps were within 0.1 eV of VASP's. Its effect on the slabs is untested.", "warnings": ["Nothing tests how far the two crystals would react in time, or whether this interface could be grown. Other faces, endings or oxygen contents can give very different values."], "caution": "Some of these results are doubtful; see the notes after them.", "substrate": {"formula": "AlP", "space_group": "F-43m", "lattice_lengths_A": [5.464, 5.464, 5.464], "face": "(110)", "cells_in_the_ending": 1, "outer_planes_before_relaxing": "AlP, AlP at 1.9 Å", "on_the_relaxed_bare_face": "each element's outermost atom lies at a depth of 0.0 Å for P and 0.6 Å for Al", "hse06_gap_eV": 2.27, "r2scan_rvv10_gap_without_spin_orbit_coupling_eV": 1.86, "spin_orbit_coupling_included": false, "bare_ionisation_energy_eV": 6.29, "bare_electron_affinity_eV": 4.02}, "film": {"formula": "NaHF2", "space_group": "R-3m", "lattice_lengths_A": [3.359, 3.359, 13.72], "face": "(01-12)", "cells_in_the_ending": 1, "outer_planes_before_relaxing": "F, NaH at 0.4 Å, F at 0.9 Å, F at 2.7 Å", "on_the_relaxed_bare_face": "each element's outermost atom lies at a depth of 0.0 Å for F, 0.5 Å for H and 0.6 Å for Na", "note": "The lattice lengths are the unstrained crystal's, and the bare levels the strained film's.", "hse06_gap_eV": 9.41, "r2scan_rvv10_gap_without_spin_orbit_coupling_eV": 7.84, "spin_orbit_coupling_included": false, "bare_ionisation_energy_eV": 10.04, "bare_electron_affinity_eV": 0.63}, "fit": "4 cells of NaHF₂(01-12) on 3 of AlP(110), with [2-1-10] along [1-1-2], in 63.3 Å² and 172 atoms; the film is strained by −0.4% and −4.8% in the plane and +5.2% along its normal", "values": {"valence_offset_eV": -6.38, "conduction_offset_eV": 0.76, "work_of_separation_J_per_m2": 0.79, "shortest_distance_across_A": 1.81, "interface_dipole_eV": -2.63, "alignment": "straddling (type I), with the lower conduction edge in AlP and the higher valence edge in AlP"}, "standard_errors": {}, "definitions": {"valence_offset_eV": "The film's valence edge less the substrate's.", "conduction_offset_eV": "The film's conduction edge less the substrate's.", "work_of_separation_J_per_m2": "The energy to part the interface into two relaxed slabs, with the film still strained.", "shortest_distance_across_A": "The shortest distance between an atom of the substrate and one of the film.", "interface_dipole_eV": "How far joining raises the film's levels against the substrate's, from where a common vacuum level puts them."}, "search": ["the learned potential PET-MAD, with D3's dispersion, relaxed 32 placings, and has a work of separation of 0.84 J/m² for this one", "AlP ends, before relaxing and in one cell of its face, in AlP, AlP at 1.9 Å", "NaHF₂ ends, before relaxing and in one cell of its face, in F, NaH at 0.4 Å, F at 0.9 Å, F at 2.7 Å"], "other_endings": [], "bonding": "shortest distance across 1.81 Å (F–Al, the film's atom first); contacts within 1.17 times their covalent radii and 0.7 Å of both atoms' shortest: F–Al 4.7 per nm² at 1.81–1.83 Å, Na–P 6.3 per nm² at 2.81–2.96 Å", "structure": {"cell_A": [[3.863, 5.464, 0.0], [-7.727, 5.464, 0.0], [0.0, 0.0, 51.2]], "symbols": "Al P Al P Al P Al P Al P Al P Al P Al P Al P Al P Al P Al P Al P Al P Al P Al P Al P Al P Al P Al P Al P Al P Al P Al P Al P Al P Al P Al P Al P Al P F Na H F F Na H F F Na H F F Na H F F Na H F F Na H F F Na H F F Na H F F Na H F F Na H F F Na H F F Na H F F Na H F F Na H F F Na H F F Na H F F Na H F F Na H F F Na H F F Na H F F Na H F F Na H F F Na H F F Na H F F Na H F F Na H F F Na H F F Na H F", "substrate_atoms": 60, "positions_from_the_learned_potential_A": [[-1.94, 7.79, 7.49], [-3.87, 6.69, 6.89], [-3.86, 5.47, 8.91], [-1.93, 9.56, 9.0], [-1.93, 8.18, 10.94], [-3.86, 6.81, 10.9], [-3.86, 5.46, 12.85], [-5.8, 4.1, 12.85], [-1.93, 8.2, 14.78], [-3.86, 6.83, 14.78], [-3.86, 5.46, 16.71], [-5.8, 4.1, 16.71], [-1.93, 8.2, 18.64], [-3.86, 6.83, 18.64], [-3.86, 5.45, 20.55], [-1.93, 9.55, 20.59], [-1.93, 8.2, 22.55], [-3.85, 6.83, 22.44], [-3.86, 5.37, 24.26], [-1.94, 9.53, 24.5], [-5.8, 7.79, 7.49], [-0.0, 1.22, 6.89], [-0.0, 0.0, 8.91], [1.93, 4.1, 9.0], [-5.79, 8.18, 10.94], [0.0, 1.34, 10.9], [0.0, 0.0, 12.85], [1.93, 4.1, 12.85], [1.93, 2.73, 14.78], [0.0, 1.37, 14.78], [0.0, 0.0, 16.71], [1.93, 4.1, 16.71], [1.93, 2.73, 18.64], [-0.0, 1.37, 18.64], [-3.87, 10.91, 20.57], [1.92, 4.09, 20.57], [-5.79, 8.19, 22.52], [-0.03, 1.39, 22.46], [-3.9, 10.79, 24.22], [1.96, 3.94, 24.51], [-1.94, 2.33, 7.49], [-0.0, 6.69, 6.89], [-0.0, 5.47, 8.91], [-1.93, 4.1, 9.0], [-1.93, 2.72, 10.94], [0.0, 6.81, 10.9], [-0.0, 5.46, 12.85], [-1.93, 4.1, 12.85], [-1.93, 2.73, 14.78], [0.0, 6.83, 14.78], [-0.0, 5.46, 16.71], [-1.93, 4.1, 16.71], [-1.93, 2.73, 18.64], [0.0, 6.83, 18.64], [-0.01, 5.47, 20.57], [-1.93, 4.08, 20.57], [-1.96, 2.75, 22.54], [-0.0, 6.81, 22.53], [0.01, 5.22, 24.27], [-1.97, 4.0, 24.52], [-1.61, 2.62, 44.31], [0.42, 3.23, 43.72], [-2.4, 3.17, 43.8], [0.62, 1.04, 43.24], [0.13, 3.44, 41.51], [0.31, 1.26, 40.97], [-0.66, 4.0, 40.93], [-1.46, 4.56, 40.35], [-0.06, 1.55, 38.73], [-1.83, 4.79, 38.14], [-0.86, 2.06, 38.14], [-1.67, 2.58, 37.55], [-2.07, 5.02, 35.91], [-1.91, 2.8, 35.32], [0.99, 2.8, 35.32], [2.11, 6.05, 34.73], [-2.15, 3.03, 33.09], [-0.06, 3.54, 32.5], [-2.96, 3.54, 32.5], [0.1, 1.33, 31.91], [-0.36, 3.61, 30.3], [-0.17, 1.49, 29.66], [-1.16, 4.3, 29.91], [-0.11, 7.58, 28.95], [-0.09, 0.82, 25.77], [-0.31, 8.13, 26.5], [-0.95, 1.6, 26.7], [-1.32, 2.02, 27.49], [-5.48, 5.35, 44.31], [-3.44, 5.96, 43.72], [-6.26, 5.9, 43.8], [-3.24, 3.77, 43.24], [-3.73, 6.17, 41.51], [-3.55, 3.99, 40.97], [-4.53, 6.73, 40.93], [-5.32, 7.29, 40.35], [-3.92, 4.28, 38.73], [-5.69, 7.52, 38.14], [-4.73, 4.79, 38.14], [-5.53, 5.31, 37.55], [-5.93, 7.75, 35.91], [-5.77, 5.53, 35.32], [-2.88, 5.53, 35.32], [-1.75, 8.78, 34.73], [-6.02, 5.76, 33.09], [-3.93, 6.28, 32.5], [-6.82, 6.27, 32.5], [-3.77, 4.06, 31.91], [-4.36, 6.58, 30.12], [-4.06, 4.31, 29.72], [-5.08, 7.15, 29.48], [-4.05, 10.26, 29.11], [-3.7, 4.53, 27.49], [-3.62, 9.63, 27.02], [-4.77, 5.01, 27.48], [-5.77, 5.4, 27.59], [0.32, 5.35, 44.31], [2.35, 5.96, 43.72], [-0.46, 5.9, 43.8], [2.55, 3.77, 43.24], [2.06, 6.17, 41.51], [2.24, 3.99, 40.97], [1.27, 6.73, 40.93], [0.47, 7.29, 40.35], [1.88, 4.28, 38.73], [0.1, 7.52, 38.14], [1.07, 4.79, 38.14], [0.26, 5.31, 37.55], [-0.14, 7.75, 35.91], [0.02, 5.53, 35.32], [2.92, 5.53, 35.32], [0.18, 3.32, 34.73], [-0.22, 5.76, 33.09], [1.87, 6.28, 32.5], [-1.03, 6.27, 32.5], [2.03, 4.06, 31.91], [1.48, 6.55, 30.2], [1.64, 4.35, 29.74], [0.69, 7.07, 29.56], [-1.91, 4.95, 29.41], [0.79, 4.66, 27.65], [-1.54, 4.38, 27.3], [0.69, 5.29, 26.91], [0.09, 6.1, 25.86], [-3.54, 8.08, 44.31], [-1.51, 8.69, 43.72], [-4.33, 8.63, 43.8], [-1.31, 6.5, 43.24], [-1.8, 8.9, 41.51], [-1.62, 6.72, 40.97], [-2.59, 9.46, 40.93], [-3.39, 10.02, 40.35], [-1.99, 7.01, 38.73], [-3.76, 10.26, 38.14], [-2.8, 7.52, 38.14], [-3.6, 8.04, 37.55], [-4.0, 10.48, 35.91], [-3.84, 8.27, 35.32], [-0.95, 8.26, 35.32], [-3.68, 6.05, 34.73], [-4.08, 8.49, 33.09], [-1.99, 9.01, 32.5], [-4.89, 9.0, 32.5], [-1.84, 6.79, 31.91], [-2.36, 9.27, 30.24], [-2.17, 7.09, 29.71], [-3.18, 9.76, 29.7], [-5.82, 7.77, 28.83], [-2.61, 7.45, 27.38], [-5.95, 7.34, 26.54], [-3.1, 7.01, 26.63], [-3.9, 6.52, 25.65]], "relaxed_positions_A": [[-1.94, 7.79, 7.49], [-3.87, 6.69, 6.89], [-3.86, 5.47, 8.91], [-1.93, 9.56, 9.0], [-1.93, 8.18, 10.94], [-3.86, 6.81, 10.9], [-3.86, 5.46, 12.85], [-5.8, 4.1, 12.85], [-1.93, 8.2, 14.78], [-3.86, 6.83, 14.78], [-3.86, 5.46, 16.71], [-5.8, 4.1, 16.71], [-1.93, 8.2, 18.64], [-3.86, 6.83, 18.64], [-3.86, 5.46, 20.56], [-1.93, 9.55, 20.58], [-1.93, 8.23, 22.56], [-3.85, 6.85, 22.46], [-3.86, 5.38, 24.28], [-1.95, 9.55, 24.52], [-5.8, 7.79, 7.49], [-0.0, 1.22, 6.89], [-0.0, 0.0, 8.91], [1.93, 4.1, 9.0], [-5.79, 8.18, 10.94], [0.0, 1.34, 10.9], [0.0, 0.0, 12.85], [1.93, 4.1, 12.85], [1.93, 2.73, 14.78], [0.0, 1.37, 14.78], [0.0, 0.0, 16.71], [1.93, 4.1, 16.71], [1.93, 2.73, 18.64], [0.0, 1.37, 18.64], [-3.87, 10.92, 20.56], [1.92, 4.09, 20.59], [-5.78, 8.19, 22.54], [-0.02, 1.4, 22.47], [-3.92, 10.8, 24.22], [1.95, 3.94, 24.55], [-1.94, 2.33, 7.49], [-0.0, 6.69, 6.89], [-0.0, 5.47, 8.91], [-1.93, 4.1, 9.0], [-1.93, 2.72, 10.94], [0.0, 6.81, 10.9], [0.0, 5.46, 12.85], [-1.93, 4.1, 12.85], [-1.93, 2.73, 14.78], [0.0, 6.83, 14.78], [0.0, 5.46, 16.71], [-1.93, 4.1, 16.71], [-1.93, 2.73, 18.64], [0.0, 6.83, 18.64], [-0.01, 5.46, 20.58], [-1.94, 4.08, 20.59], [-1.97, 2.74, 22.55], [-0.02, 6.81, 22.55], [0.0, 5.22, 24.29], [-1.98, 3.99, 24.54], [-1.58, 2.59, 44.3], [0.46, 3.2, 43.71], [-2.36, 3.14, 43.79], [0.66, 1.01, 43.23], [0.16, 3.41, 41.5], [0.35, 1.23, 40.96], [-0.63, 3.97, 40.91], [-1.42, 4.53, 40.34], [-0.02, 1.52, 38.72], [-1.79, 4.76, 38.12], [-0.83, 2.03, 38.13], [-1.63, 2.55, 37.53], [-2.03, 4.99, 35.9], [-1.87, 2.77, 35.31], [1.02, 2.77, 35.31], [2.15, 6.02, 34.72], [-2.12, 3.0, 33.08], [-0.03, 3.51, 32.49], [-2.92, 3.51, 32.49], [0.13, 1.3, 31.9], [-0.36, 3.61, 30.33], [-0.18, 1.49, 29.64], [-1.15, 4.3, 29.91], [-0.09, 7.59, 28.99], [-0.1, 0.81, 25.79], [-0.34, 8.14, 26.45], [-0.89, 1.58, 26.73], [-1.19, 2.04, 27.54], [-5.44, 5.32, 44.3], [-3.4, 5.93, 43.71], [-6.22, 5.87, 43.79], [-3.21, 3.74, 43.23], [-3.7, 6.14, 41.5], [-3.52, 3.96, 40.96], [-4.49, 6.7, 40.91], [-5.28, 7.26, 40.34], [-3.88, 4.25, 38.72], [-5.66, 7.5, 38.12], [-4.69, 4.76, 38.13], [-5.5, 5.28, 37.53], [-5.9, 7.72, 35.9], [-5.74, 5.5, 35.31], [-2.84, 5.5, 35.31], [-1.72, 8.75, 34.72], [-5.98, 5.73, 33.08], [-3.89, 6.25, 32.49], [-6.79, 6.24, 32.49], [-3.73, 4.03, 31.9], [-4.34, 6.57, 30.17], [-4.06, 4.33, 29.71], [-5.08, 7.15, 29.52], [-4.04, 10.23, 29.11], [-3.7, 4.51, 27.5], [-3.59, 9.63, 26.98], [-4.77, 5.02, 27.5], [-5.76, 5.4, 27.65], [0.36, 5.32, 44.3], [2.39, 5.93, 43.71], [-0.43, 5.87, 43.79], [2.59, 3.74, 43.23], [2.1, 6.14, 41.5], [2.28, 3.96, 40.96], [1.31, 6.7, 40.91], [0.51, 7.26, 40.34], [1.91, 4.25, 38.72], [0.14, 7.5, 38.12], [1.1, 4.76, 38.13], [0.3, 5.28, 37.53], [-0.1, 7.72, 35.9], [0.06, 5.5, 35.31], [2.95, 5.5, 35.31], [0.21, 3.29, 34.72], [-0.18, 5.73, 33.08], [1.91, 6.25, 32.49], [-0.99, 6.24, 32.49], [2.06, 4.03, 31.9], [1.5, 6.54, 30.24], [1.64, 4.35, 29.74], [0.69, 7.07, 29.59], [-1.9, 4.95, 29.41], [0.77, 4.7, 27.7], [-1.53, 4.35, 27.3], [0.66, 5.3, 26.93], [0.06, 6.09, 25.9], [-3.51, 8.05, 44.3], [-1.47, 8.66, 43.71], [-4.29, 8.6, 43.79], [-1.28, 6.47, 43.23], [-1.77, 8.87, 41.5], [-1.58, 6.69, 40.96], [-2.56, 9.43, 40.91], [-3.35, 9.99, 40.34], [-1.95, 6.98, 38.72], [-3.72, 10.23, 38.12], [-2.76, 7.49, 38.13], [-3.57, 8.01, 37.53], [-3.96, 10.45, 35.9], [-3.81, 8.24, 35.31], [-0.91, 8.23, 35.31], [-3.65, 6.02, 34.72], [-4.05, 8.46, 33.08], [-1.96, 8.98, 32.49], [-4.86, 8.98, 32.49], [-1.8, 6.76, 31.9], [-2.34, 9.26, 30.26], [-2.18, 7.09, 29.68], [-3.18, 9.76, 29.71], [-5.82, 7.76, 28.89], [-2.59, 7.46, 27.38], [-5.95, 7.31, 26.52], [-3.09, 7.0, 26.63], [-3.91, 6.53, 25.69]], "largest_force_eV_per_A": 0.075}, "notes_on_the_results": {"warnings": ["The joined cell has rearranged, moving an atom of F in NaHF₂ by 1.9 Å, and another search could end elsewhere."]}, "run_times": ["structure search with the learned potential PET-MAD and D3 (172 atoms): 579 s on 16 vCPUs (AMD EPYC).", "r²SCAN+rVV10 potentials and edges of a bulk crystal in our DFT code, 2 runs (2 to 4 atoms): 4 to 12 s each on 16 vCPUs (AMD EPYC).", "HSE06 band edges of a bulk crystal in our DFT code, 2 runs (2 to 4 atoms): 4 to 9 s each on 16 vCPUs (AMD EPYC, Intel Xeon).", "r²SCAN+rVV10 relaxation of a slab in our DFT code, 3 runs (60 to 172 atoms): 49 to 332 s each on 16 vCPUs (Intel Xeon).", "r²SCAN+rVV10 single point of a slab in our DFT code, 3 runs (60 to 172 atoms): 20 to 269 s each on 16 vCPUs (Intel Xeon)."]}